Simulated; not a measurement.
{"material": "Fm-3m Ir(111) on R-3c AlF₃(0001)", "family": "metals on semiconductors and insulators", "design": {"substrate": "AlF3", "film": "Ir", "fit": 1}, "method": "One abrupt interface between two stoichiometric slabs in vacuum, at 0 K, with the film strained to the substrate. Indices are on the axes of each space group's standard setting. Each crystal was relaxed beforehand in r²SCAN+rVV10 in VASP. The learned potential PET-MAD ranked its faces and endings, and with D3 chose the arrangement, and but for magnetic metals and some other magnets set the film's thinning and inner displacements and each slab's far face, which DFT holds as they are. r²SCAN+rVV10 in our DFT code (PAW, 480 eV, dipole correction) relaxed up to 6 Å on each side of the interface, and the same atoms of each slab alone, for up to three pairs of endings. The values are those of the pair with the highest work of separation less the cost of its two cuts, which is the potential's less what the bare slabs gain in DFT. Band edges are those of the unstrained bulk crystals in HSE06, plus any spin–orbit shift from r²SCAN in VASP, lined up by the atoms' potentials in each slab's middle, and followed to the interface along any field there.", "check_against_measurements": {"summary": "The barriers were compared with published measurements on 249 pairs, whatever face was measured and with a pair's two barriers related by its measured gap, and were 0.45 eV off for electrons and 0.53 for holes (root mean square), with the largest misses on wide gaps. Their differences between two substrates under one metal beat predicting none, though for electrons only narrowly without the gaps of over 5 eV, but those between two metals on one substrate didn't: they were 0.44 eV off against 0.38, though 70% of those measured at 0.2 eV or more had the right sign. The works were compared with those of 62 pairs, mostly from liquid drops on ceramics or glass and then raised by 28% (the median by which the solid metals' calculated surface energies exceed their liquids' measured surface tensions), and were 0.76 J/m² too high on average, most of all on nitrides, SiC and diamond, and their differences were worse than predicting none (1.04 against 0.54 J/m²). The dipole is unchecked. Where two metals' barriers were calculated to differ by 0.65 eV or more, the measured difference was typically a third of that, so a ranking of metals is the calculation's, and may not hold in real contacts. The 25 electron barriers that were calculated at 0.6 eV or less, with 1.5 eV or more for holes, were 0.5 eV too low on average. About a fifth of the library was added after this comparison: most of its magnets, ordered alloys and semimetals, every crystal of over 24 atoms, and those with Pr, Nd or a noble gas. Eleven electron barriers with those metals, seven of them Cr's, were then 0.77 eV off, or 0.43 without Cr on BN, which was 2.2 eV too low. Three more were stopped unfinished.", "properties": {"electron barrier": {"bar": "missed, with an error in a change of substrate of 0.63 eV, against a bar of 0.40 and 1.31 for predicting no change", "least_change_taken_as_resolved": "0.65 eV"}, "hole barrier": {"bar": "missed, with an error in a change of substrate of 0.80 eV, against a bar of 0.40 and 1.71 for predicting no change", "least_change_taken_as_resolved": "0.8 eV"}}, "failed": {"a barrier's change between two metals on one substrate": "an error of 0.44 eV, against a bar of 0.40 and 0.38 for predicting no change", "work of separation": "an error in a change of 1.04 J/m², against a bar of 0.45 and 0.54 for predicting no change"}}, "known_limit": "Against measurements of liquid metals on crystals with a gap, this method's works of separation did worse than predicting no change. They are those of ideal, clean faces, and can be many times the measured ones, above all on diamond, SiC and nitrides. Our DFT code often warns that a k-mesh, which is shifted off Γ, lacks the crystal's symmetry. For 107 bulk crystals with that warning, the HSE06 gaps were within 0.1 eV of VASP's. Its effect on the slabs is untested.", "warnings": ["Nothing tests how far the two crystals would react in time, or whether this interface could be grown. Other faces, endings or oxygen contents can give very different values."], "caution": "Some of these results are doubtful; see the notes after them.", "substrate": {"formula": "AlF3", "space_group": "R-3c", "lattice_lengths_A": [4.795, 4.795, 12.48], "face": "(0001)", "cells_in_the_ending": 2, "outer_planes_before_relaxing": "F₃, Al₂ at 1.0 Å, F₆ at 2.1 Å", "on_the_relaxed_bare_face": "each element's outermost atom lies at a depth of 0.0 Å for F and 1.4 Å for Al", "hse06_gap_eV": 10.75, "r2scan_rvv10_gap_without_spin_orbit_coupling_eV": 9.22, "spin_orbit_coupling_included": false, "bare_ionisation_energy_eV": 14.45, "bare_electron_affinity_eV": 3.7}, "film": {"formula": "Ir", "space_group": "Fm-3m", "lattice_lengths_A": [3.833, 3.833, 3.833], "face": "(111)", "cells_in_the_ending": 1, "outer_planes_before_relaxing": "Ir, Ir at 2.2 Å", "note": "The lattice lengths are the unstrained crystal's, and the bare levels the strained film's.", "bare_work_function_eV": 5.59}, "fit": "6 cells of Ir(111) on 2 of AlF₃(0001), with [1-21] along [11-20], in 39.8 Å² and 108 atoms; the film is strained by +2.2% and +2.2% in the plane and −0.9% along its normal", "values": {"electron_barrier_eV": 3.98, "hole_barrier_eV": 6.77, "work_of_separation_J_per_m2": 0.7, "shortest_distance_across_A": 2.14, "interface_dipole_eV": -2.09}, "standard_errors": {}, "definitions": {"electron_barrier_eV": "The substrate's conduction edge less the Fermi level.", "hole_barrier_eV": "The Fermi level less the substrate's valence edge.", "work_of_separation_J_per_m2": "The energy to part the interface into two relaxed slabs, with the film still strained.", "shortest_distance_across_A": "The shortest distance between an atom of the substrate and one of the film.", "interface_dipole_eV": "How far joining raises the film's levels against the substrate's, from where a common vacuum level puts them."}, "search": ["the learned potential PET-MAD, with D3's dispersion, relaxed 32 placings of 2 pairs of endings, and has a work of separation of 0.59 J/m² for this one", "AlF₃(0001) is made neutral by a partly filled outer plane, and ends, before relaxing and in 2 cells of its face, in F₃, Al₂ at 1.0 Å, F₆ at 2.1 Å"], "other_endings": ["in the same DFT with AlF₃ ending in F, Al at 1.0 Å, F₅ at 2.1 Å, which ranks 0.17 J/m² behind: electron barrier 5.03 eV, hole barrier 5.72 eV, dipole −2.05 eV and work of separation 0.47 J/m², with a bare ionisation energy of 13.36 eV for AlF₃ and Ir–F nearest across (its joined cell's furthest atom, of F, moved 2.40 Å; less sure, for a rearranged joined cell and a rearranged bare slab)"], "bonding": "shortest distance across 2.14 Å (Ir–F, the film's atom first); contacts within 1.17 times their covalent radii and 0.7 Å of both atoms' shortest: Ir–F 7.5 per nm² at 2.14 Å, Ir–Al 2.5 per nm² at 2.71 Å", "structure": {"cell_A": [[-2.398, 4.153, 0.0], [-7.193, -4.153, 0.0], [0.0, 0.0, 46.08]], "symbols": "F F F Al Al F F F F F F Al Al F F F F F F Al Al F F F F F F Al Al F F F F F F Al Al F F F F F F Al Al F F F F F F Al Al F F F F F F Al Al F F F F F F Al Al F F F Ir Ir Ir Ir Ir Ir Ir Ir Ir Ir Ir Ir Ir Ir Ir Ir Ir Ir Ir Ir Ir Ir Ir Ir Ir Ir Ir Ir Ir Ir Ir Ir Ir Ir Ir Ir", "substrate_atoms": 72, "positions_from_the_learned_potential_A": [[-7.16, 1.4, 7.1], [-3.46, 0.08, 7.69], [-2.07, 2.29, 7.3], [-4.78, -2.74, 8.71], [-2.57, 1.25, 8.48], [-3.91, 1.68, 9.59], [-1.84, 0.03, 9.62], [-3.86, -1.64, 9.65], [-6.3, -2.5, 9.51], [-6.73, -0.06, 9.5], [-1.51, 2.45, 9.68], [-2.36, -1.34, 10.66], [-7.27, -1.41, 10.63], [-3.35, -0.26, 11.7], [-5.3, 1.4, 11.68], [-3.33, 3.03, 11.71], [-8.13, -0.23, 11.68], [-7.67, -2.78, 11.71], [-5.78, -1.11, 11.65], [-4.81, 0.0, 12.72], [-9.58, -0.0, 12.75], [-1.44, 0.27, 13.78], [-1.91, 2.77, 13.78], [-3.84, 1.11, 13.78], [-6.24, 0.27, 13.78], [-4.31, -1.38, 13.78], [-6.24, -3.04, 13.78], [-2.4, 1.38, 14.82], [-7.19, 1.38, 14.82], [-3.35, 2.5, 15.86], [-2.88, -0.0, 15.86], [-0.96, 1.66, 15.86], [-5.75, -1.66, 15.86], [-7.68, -0.0, 15.86], [-5.75, 1.66, 15.86], [-4.8, 2.77, 16.9], [-7.19, -1.38, 16.9], [-8.63, -1.11, 17.94], [-6.71, -2.77, 17.94], [-1.44, -0.27, 17.94], [-3.84, -1.11, 17.94], [-4.31, 1.38, 17.94], [-6.24, -0.27, 17.94], [-2.4, 4.15, 18.98], [-4.8, -0.0, 18.98], [-0.96, 1.11, 20.02], [-2.88, 2.77, 20.02], [-8.15, 0.27, 20.02], [-5.75, 1.11, 20.02], [-5.28, -1.38, 20.02], [-3.35, 0.27, 20.02], [-2.38, 1.38, 21.03], [-4.81, -2.76, 21.06], [-6.25, -2.44, 22.15], [-6.83, 0.02, 22.19], [-1.49, 2.45, 22.21], [-3.84, 1.61, 22.06], [-1.8, -0.02, 22.03], [-3.83, -1.6, 22.02], [-7.25, -1.4, 23.24], [-4.75, 2.77, 23.03], [-8.2, -0.44, 24.5], [-7.52, -2.82, 24.37], [-5.8, -1.01, 24.23], [-3.28, -0.13, 23.95], [-5.41, 1.4, 24.0], [-3.36, 2.94, 24.19], [-2.56, 4.03, 25.44], [-4.66, 0.11, 24.97], [-4.24, -1.18, 26.04], [-1.8, 0.24, 26.0], [-4.29, 1.38, 26.06], [-1.14, 1.67, 38.98], [-7.53, -1.1, 36.85], [-6.74, -2.48, 34.67], [-1.14, 1.67, 32.43], [-7.54, -1.11, 30.29], [-6.74, -2.48, 28.11], [-3.54, 0.28, 38.98], [-2.74, 1.67, 36.85], [-1.94, 0.29, 34.67], [-3.53, 0.29, 32.44], [-2.71, 1.69, 30.23], [-1.91, 0.3, 28.14], [-3.54, 3.05, 38.98], [-0.34, 0.29, 36.85], [-1.94, 3.05, 34.67], [-3.53, 3.06, 32.44], [-0.32, 0.28, 30.26], [-1.91, 3.13, 28.0], [-5.94, -1.1, 38.98], [-5.14, 0.29, 36.85], [-4.34, -1.1, 34.67], [-5.93, -1.1, 32.46], [-5.14, 0.26, 30.28], [-4.38, -1.13, 28.17], [-5.94, 1.67, 38.98], [-2.74, -1.1, 36.85], [-4.34, 1.67, 34.67], [-5.93, 1.67, 32.45], [-2.72, -1.11, 30.26], [-4.35, 1.65, 28.17], [-8.33, 0.28, 38.98], [-5.14, -2.48, 36.85], [-6.74, 0.29, 34.67], [-8.34, 0.28, 32.46], [-5.14, -2.48, 30.3], [-6.78, 0.27, 28.15]], "relaxed_positions_A": [[-7.16, 1.4, 7.1], [-3.46, 0.08, 7.69], [-2.07, 2.29, 7.3], [-4.78, -2.74, 8.71], [-2.57, 1.25, 8.48], [-3.91, 1.68, 9.59], [-1.84, 0.03, 9.62], [-3.86, -1.64, 9.65], [-6.3, -2.5, 9.51], [-6.73, -0.06, 9.5], [-1.51, 2.45, 9.68], [-2.36, -1.34, 10.66], [-7.27, -1.41, 10.63], [-3.35, -0.26, 11.7], [-5.3, 1.4, 11.68], [-3.33, 3.03, 11.71], [-8.13, -0.23, 11.68], [-7.67, -2.78, 11.71], [-5.78, -1.11, 11.65], [-4.81, 0.0, 12.72], [-9.58, -0.0, 12.75], [-1.44, 0.27, 13.78], [-1.91, 2.77, 13.78], [-3.84, 1.11, 13.78], [-6.24, 0.27, 13.78], [-4.31, -1.38, 13.78], [-6.24, -3.04, 13.78], [-2.4, 1.38, 14.82], [-7.19, 1.38, 14.82], [-3.35, 2.5, 15.86], [-2.88, 0.0, 15.86], [-0.96, 1.66, 15.86], [-5.75, -1.66, 15.86], [-7.68, 0.0, 15.86], [-5.75, 1.66, 15.86], [-4.8, 2.77, 16.9], [-7.19, -1.38, 16.9], [-8.63, -1.11, 17.94], [-6.71, -2.77, 17.94], [-1.44, -0.27, 17.94], [-3.84, -1.11, 17.94], [-4.31, 1.38, 17.94], [-6.24, -0.27, 17.94], [-2.4, 4.15, 18.98], [-4.8, 0.0, 18.98], [-0.96, 1.11, 20.02], [-2.88, 2.77, 20.02], [-8.15, 0.27, 20.02], [-5.75, 1.11, 20.02], [-5.28, -1.38, 20.02], [-3.35, 0.27, 20.02], [-2.38, 1.38, 21.05], [-4.82, -2.77, 21.08], [-6.25, -2.44, 22.14], [-6.84, 0.01, 22.18], [-1.48, 2.44, 22.2], [-3.84, 1.62, 22.05], [-1.81, -0.03, 22.02], [-3.82, -1.61, 22.02], [-7.25, -1.42, 23.26], [-4.76, 2.78, 23.04], [-8.21, -0.46, 24.47], [-7.49, -2.84, 24.36], [-5.79, -1.0, 24.22], [-3.3, -0.13, 23.94], [-5.42, 1.4, 23.99], [-3.36, 2.95, 24.17], [-2.56, 3.99, 25.46], [-4.66, 0.12, 24.97], [-4.23, -1.17, 26.03], [-1.81, 0.26, 25.99], [-4.27, 1.41, 26.04], [-1.13, 1.71, 38.95], [-7.52, -1.06, 36.82], [-6.72, -2.44, 34.64], [-1.13, 1.71, 32.43], [-7.52, -1.08, 30.28], [-6.74, -2.42, 28.11], [-3.53, 0.32, 38.95], [-2.72, 1.71, 36.82], [-1.93, 0.32, 34.64], [-3.52, 0.33, 32.44], [-2.7, 1.74, 30.22], [-1.91, 0.35, 28.13], [-3.53, 3.09, 38.95], [-0.33, 0.32, 36.82], [-1.93, 3.09, 34.64], [-3.53, 3.1, 32.44], [-0.33, 0.32, 30.26], [-1.91, 3.19, 27.97], [-5.92, -1.06, 38.95], [-5.12, 0.32, 36.82], [-4.32, -1.06, 34.64], [-5.91, -1.06, 32.45], [-5.13, 0.31, 30.25], [-4.35, -1.07, 28.16], [-5.92, 1.71, 38.95], [-2.72, -1.06, 36.82], [-4.32, 1.71, 34.64], [-5.92, 1.71, 32.44], [-2.71, -1.07, 30.24], [-4.33, 1.7, 28.15], [-8.32, 0.32, 38.95], [-5.12, -2.44, 36.82], [-6.72, 0.32, 34.64], [-8.32, 0.33, 32.44], [-5.12, -2.44, 30.28], [-6.76, 0.31, 28.15]], "largest_force_eV_per_A": 0.031}, "notes_on_the_results": {"warnings": ["AlF₃'s bare levels, and so the dipole, are those of its partly filled plane, and may be far from a real surface's. So may the line-up, where the crystals hardly bond.", "Alone, the slab of AlF₃ has rearranged, moving an atom of F by 1.5 Å. Its bare levels are that slab's, and the work is measured against it."]}, "run_times": ["structure search with the learned potential PET-MAD and D3 (108 atoms): 479 s on 16 vCPUs (AMD EPYC).", "r²SCAN+rVV10 potentials and edges of a bulk crystal in our DFT code (8 atoms): 9 s on 16 vCPUs (AMD EPYC).", "HSE06 band edges of a bulk crystal in our DFT code (8 atoms): 10 s on 16 vCPUs (Intel Xeon).", "r²SCAN+rVV10 relaxation of a slab in our DFT code, 5 runs (36 to 108 atoms): 50 to 263 s each on 16 vCPUs (AMD EPYC).", "r²SCAN+rVV10 single point of a slab in our DFT code, 5 runs (36 to 108 atoms): 44 to 232 s each on 16 vCPUs (AMD EPYC, Intel Xeon)."]}